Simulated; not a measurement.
{"property": "nucleation of a metal on a surface: a small cluster, flat against heaped", "metal": "Fe", "atoms": 2, "substrate": "bare GaAs(110)", "series": ["Fe clusters on bare GaAs(110), by the number of atoms", "Clusters of 2 atoms on bare GaAs(110), by the metal", "Clusters of 2 Fe atoms, by the substrate"], "slab": "The slab was cut from the bulk crystal, with 5 atomic layers and a bare, relaxed back. The lowest 2 are held. Its cell has 60 atoms.", "method": "Plane-wave PAW DFT, with a dipole correction, a 2×2 k-mesh shifted off Γ and 0.03 eV of Gaussian smearing, from which the energies are extrapolated to none. r²SCAN+rVV10 (cutoff 510 eV) chose the structures. PBEsol (420 eV) and rev-vdW-DF2 (420 eV) relaxed those again wherever they give a value, with no wider search. All are on r²SCAN+rVV10's lattice. HSE06+D3(BJ) (420 eV) gives single points on r²SCAN+rVV10's structures. In the DFT code each final energy had a search for lower electronic states with collinear spins, which doesn't try every magnetic order. There is no spin–orbit, zero-point or thermal term, and no vibrations were calculated. The free atom is in each method's lowest state, which needn't be the real atom's.", "search": "The learned potentials PET-MAD-S v1.6.0 and PET-OMat-S v1.0.0 (with D3) and a third one relaxed 406 random, grown and altered starts, some of them as deep as the lone adatom, and any that split or came within 4.3 Å of its periodic image was dropped. r²SCAN+rVV10 at 450 eV on a 1×1 k-mesh shifted off Γ began to relax 26 of their low structures, and went on with 10, of which 4 had the full settings. A potential also chose some of the relaxations' steps, but every structure here ends on DFT's own forces (at most 0.06 eV/Å, or 0.08 in the other relaxed methods).", "definitions": "A cluster is heaped if an atom sits on top of others, or stands over 1.2 Å above one and clearly further from the slab, so an upright one counts. Any other is called flat, and can be tilted, puckered or even three-dimensional. Either may be a saddle. One under which a bond of the slab has parted counts apart, as reacted. Reactions, alloying and defects weren't searched for. But for their difference, the energies are of the lower of flat and heaped, and a positive binding is a gain.", "known_errors": "This method missed our own marks against measurements. In r²SCAN+rVV10, dimers' binding on metals had a median error of 47% (0.09 eV; always guessing the measured median gives 34%), too strong in 6 of 14, with the right sign in 10 of 11 changes over 0.1 eV. Lone atoms' binding, nearly all on metals, had a median error of 26% (0.53 eV; always guessing the measured median gives 15%), too strong in 21 of 26, with the right sign in 48 of 62 changes over 0.1 eV. Whether the flat cluster of six is the lower gave the observed wetting in 50 of 59 pairs, and wrongly said 'wets' in 9 and 'does not wet' in 0, while guessing that metals alone are wetted gets 50. No nitride, silica or passivated face was among these. A search of twice the effort from another seed, on 25 random pairs of this sort, ended over 0.1 eV lower for 8 of 129 structures and as much higher for 1 (by at most 1.2 eV, or 11% of that one's binding against free atoms). It found 6 forms that the first hadn't, and missed 3. With a denser mesh (and a metal one layer thicker) or a wider sheet, the binding per atom of 12 clusters of four against free atoms moved by at most 0.09 eV (2%). Heaped less flat moved by at most 0.11 eV (10% of its mean size), but for one case whose new search missed the lowest heap, by 2.0 eV.", "doubts": ["Some of these results are doubtful; see the notes after them."], "note": "Its flat form's atoms differ in height by 1.5 Å, so that form isn't a level layer.", "energies_eV": {"heaped less flat, for the whole cluster (positive if flat is lower)": {"r²SCAN+rVV10": 0.21, "rev-vdW-DF2": 0.14, "HSE06+D3(BJ)": -0.37}, "binding per atom, against lone adatoms": {"r²SCAN+rVV10": 0.2, "HSE06+D3(BJ)": 0.25}, "binding of the last atom, against a lone adatom": {"r²SCAN+rVV10": 0.4, "HSE06+D3(BJ)": 0.49}, "energy per atom over the bulk metal": {"r²SCAN+rVV10": 1.89, "PBEsol": 1.66, "rev-vdW-DF2": 1.75}, "binding per atom, against free atoms": {"r²SCAN+rVV10": 3.0, "PBEsol": 3.99, "rev-vdW-DF2": 3.28, "HSE06+D3(BJ)": 2.2}}, "agreement_on_the_sign": {"heaped less flat, for the whole cluster (positive if flat is lower)": "the methods disagree", "binding per atom, against lone adatoms": "all 2 methods agree"}, "changes_of_form": ["In PBEsol the heaped cluster became flat."], "reacted_over_the_lowest_intact_in_r²SCAN+rVV10_eV": -0.58, "structures_in_r²SCAN+rVV10": {"surface_cell_ang": [[11.98, 0.0], [0.0, 11.3]], "flat": {"shape": "a line", "raised_atoms": 0, "distances_between_neighbours_ang": [2.38], "each_atom's_nearest_in_the_slab_ang": ["Ga 2.45, Ga 2.46, As 2.60, Ga 2.61, As 2.66, As 2.79", "As 2.33, Ga 2.34, As 2.47"], "heights_over_the_clean_slab's_highest_atom_but_H_ang": [-0.36, -1.89], "largest_move_of_a_slab_atom_but_H_ang": 0.53, "bader_charge_e": 0.61, "atoms'_Hirshfeld_moments_muB": [2.5, 2.4], "moment_of_the_cell_muB": 4.0, "highest_filled_and_lowest_empty_level_on_the_mesh_from_the_vacuum_eV": [-4.5, -3.94], "binding_within_the_cluster_lifted_off_and_frozen_eV": 1.75, "binding_of_that_frozen_cluster_to_the_slab_eV": 4.24, "distance_to_its_periodic_image_ang": 9.6, "atoms_from_its_middle_ang": ["Fe -0.01 -0.92 0.76", "Fe 0.01 0.92 -0.76"], "nearest_slab_atoms_ang": ["As 0.01 1.58 1.47", "Ga 0.00 3.25 -0.85", "Ga -2.10 0.35 0.82", "Ga 2.12 0.33 0.84", "As 0.00 1.72 -3.10", "Ga 0.00 -2.62 -1.21", "As 0.00 -3.56 1.10", "As -2.00 -1.17 -1.17", "As 2.00 -1.16 -1.16", "Ga 2.01 0.30 -3.12", "Ga -2.01 0.31 -3.12"]}, "heaped": {"shape": "a line", "raised_atoms": 1, "distances_between_neighbours_ang": [2.41], "each_atom's_nearest_in_the_slab_ang": ["Ga 2.44, As 2.58, Ga 2.65", "Ga 2.43, As 2.46, As 2.52, As 2.56, Ga 2.77, As 2.77"], "heights_over_the_clean_slab's_highest_atom_but_H_ang": [0.12, -1.78], "largest_move_of_a_slab_atom_but_H_ang": 1.01, "bader_charge_e": 0.9, "atoms'_Hirshfeld_moments_muB": [3.0, 2.8], "moment_of_the_cell_muB": 6.0, "highest_filled_and_lowest_empty_level_on_the_mesh_from_the_vacuum_eV": [-4.74, -4.04], "binding_within_the_cluster_lifted_off_and_frozen_eV": 1.74, "binding_of_that_frozen_cluster_to_the_slab_eV": 4.04, "distance_to_its_periodic_image_ang": 10.0, "atoms_from_its_middle_ang": ["Fe -0.11 -0.73 0.95", "Fe 0.11 0.73 -0.95"], "nearest_slab_atoms_ang": ["Ga 1.99 0.84 0.59", "Ga -2.13 0.64 1.06", "As -0.07 2.29 0.94", "As 2.04 -0.79 -1.52", "As -1.99 -0.66 -1.37", "As 0.05 -3.30 0.75", "Ga 0.02 3.49 -1.24", "As 0.03 2.11 -3.36", "Ga -0.01 -2.17 -1.50", "Ga 2.08 0.70 -3.43", "Ga -2.01 0.67 -3.40"]}, "reacted": {"shape": "a line", "distances_between_neighbours_ang": [2.39], "each_atom's_nearest_in_the_slab_ang": ["Ga 2.54, Ga 2.59, As 2.59, As 2.64, As 2.69", "Ga 2.39, As 2.41, As 2.41, As 2.45"], "heights_over_the_clean_slab's_highest_atom_but_H_ang": [-0.35, -0.45], "slab_bonds_parted": {"As–Ga": 2}, "largest_move_of_a_slab_atom_but_H_ang": 2.74, "bader_charge_e": 0.87, "atoms'_Hirshfeld_moments_muB": [2.9, 2.9], "moment_of_the_cell_muB": 6.0, "highest_filled_and_lowest_empty_level_on_the_mesh_from_the_vacuum_eV": [-4.65, -3.9], "distance_to_its_periodic_image_ang": 10.0, "atoms_from_its_middle_ang": ["Fe -0.92 -0.76 0.05", "Fe 0.92 0.76 -0.05"], "nearest_slab_atoms_ang": ["Ga 1.32 -1.20 1.27", "As 0.80 -0.80 -1.88", "As 2.79 2.19 0.50", "As -1.19 1.89 0.46", "Ga -1.22 -2.28 -1.96", "As -1.28 -3.35 0.34", "Ga -3.28 0.96 -0.22", "As -3.26 -0.85 -1.87"]}}, "states_in_HSE06+D3(BJ)": {"flat": {"moment_of_the_cell_muB": 4.0, "highest_filled_and_lowest_empty_level_on_the_mesh_from_the_vacuum_eV": [-4.77, -3.78]}, "heaped": {"moment_of_the_cell_muB": 6.0, "highest_filled_and_lowest_empty_level_on_the_mesh_from_the_vacuum_eV": [-4.84, -3.8]}, "clean slab": {"band_edges_from_the_vacuum_on_a_2x2_mesh_through_Gamma_eV": [-5.33, -4.0]}, "D3's_part_of_heaped_less_flat_which_can_jump_with_coordination_eV": -0.08}, "lone_adatom": {"binding_against_the_free_atom_eV": {"r²SCAN+rVV10": 2.8, "HSE06+D3(BJ)": 1.96}, "in_r²SCAN+rVV10": {"each_atom's_nearest_in_the_slab_ang": ["Ga 2.48, Ga 2.48, Ga 2.56, As 2.64, As 2.75, As 2.76"], "heights_over_the_clean_slab's_highest_atom_but_H_ang": [-0.44], "largest_move_of_a_slab_atom_but_H_ang": 0.39, "bader_charge_e": 0.47, "atoms'_Hirshfeld_moments_muB": [2.7], "moment_of_the_cell_muB": 2.0, "highest_filled_and_lowest_empty_level_on_the_mesh_from_the_vacuum_eV": [-4.77, -3.82]}}, "free_atom's_unpaired_electrons": {"r²SCAN+rVV10": 4.0, "PBEsol": 4.0, "rev-vdW-DF2": 4.0, "HSE06+D3(BJ)": 4.0}, "bulk_metal_cohesive_energy_eV": {"r²SCAN+rVV10": 4.88, "PBEsol": 5.66, "rev-vdW-DF2": 5.03}, "clean_slab_in_r²SCAN+rVV10": {"band_edges_from_the_vacuum_on_a_2x2_mesh_through_Gamma_eV": [-5.17, -4.16]}, "notes_on_the_results": {"doubts": ["An atom of the flat cluster lies 1.9 Å below the slab's highest atom but H, and so in the surface or a hollow of it.", "An atom of the heaped cluster lies 1.8 Å below the slab's highest atom but H, and so in the surface or a hollow of it.", "With 2 Fe a reacted structure lies lower in r²SCAN+rVV10, so the intact ones that the energies use are only metastable.", "The program questioned the state or energy of the heaped cluster in HSE06+D3(BJ) (dispersion_reference_change)."]}, "run_times": ["relaxations with a learned potential, and not DFT, 6 runs (61 to 62 atoms): 1 to 9 s each on one shared H100.", "search for a cluster's structures on the learned potential PET-MAD-S v1.6.0, 2 runs (61 to 62 atoms): 182 to 600 s each on 8 vCPUs (AMD EPYC).", "search for a cluster's structures on the learned potential PET-OMat-S v1.0.0, 2 runs (61 to 62 atoms): 110 to 320 s each on 8 vCPUs (AMD EPYC).", "r²SCAN+rVV10 points of a first look at a cluster, in the DFT code, 12 runs (61 to 62 atoms): 12 to 21 s each on one H100.", "r²SCAN+rVV10 points of a first look at a cluster (first steps chosen on PET-MAD-S v1.6.0, corrected to them), in the DFT code, 13 runs (61 to 62 atoms): 19 to 36 s each on one H100.", "r²SCAN+rVV10 points of a first look at a cluster (first steps chosen on PET-OMat-S v1.0.0, corrected to them), in the DFT code, 9 runs (61 to 62 atoms): 18 to 32 s each on one H100.", "r²SCAN+rVV10 points that relax a cluster (first steps chosen on PET-OMat-S v1.0.0, corrected to them), in the DFT code, 4 runs (61 to 62 atoms): 14 to 25 s each on one H100.", "r²SCAN+rVV10 points that relax a cluster, in the DFT code, 2 runs (62 atoms): 10 to 15 s each on one H100.", "r²SCAN+rVV10 points that relax a cluster (first steps chosen on PET-MAD-S v1.6.0, corrected to them), in the DFT code, 5 runs (62 atoms): 26 to 63 s each on one H100.", "r²SCAN+rVV10 points that relax a cluster, with the search for lower states (first steps chosen on PET-OMat-S v1.0.0, corrected to them), in the DFT code, 3 runs (61 to 62 atoms): 36 to 41 s each on one H100.", "r²SCAN+rVV10 points that relax a cluster, with the search for lower states (first steps chosen on PET-MAD-S v1.6.0, corrected to them), in the DFT code, 2 runs (62 atoms): 44 to 99 s each on one H100.", "search for a cluster's structures at the lone adatom's depth, on the learned potential PET-MAD-S v1.6.0, 2 runs (62 atoms): 71 to 83 s each on 16 vCPUs (Intel Xeon).", "search for a cluster's structures at the lone adatom's depth, on the learned potential PET-OMat-S v1.0.0, 2 runs (62 atoms): 31 to 40 s each on 16 vCPUs (Intel Xeon).", "PBEsol points that relax a cluster, with the search for lower states (first steps chosen on PET-OMat-S v1.0.0, corrected to them), in the DFT code, 2 runs (61 to 62 atoms): 27 to 38 s each on one H100.", "rev-vdW-DF2 points that relax a cluster, with the search for lower states (first steps chosen on PET-OMat-S v1.0.0, corrected to them), in the DFT code, 2 runs (61 to 62 atoms): 28 to 34 s each on one H100.", "HSE06+D3(BJ) single point of a cluster on its slab, with the search for lower states, in the DFT code, 3 runs (61 to 62 atoms): 78 to 102 s each on one H100.", "r²SCAN+rVV10 single points of a cluster lifted off its slab, with the search for lower states, in the DFT code, 2 runs (2 atoms): 16 to 23 s each on one H100.", "PBEsol points that relax a cluster, with the search for lower states (first steps chosen on PET-MAD-S v1.6.0, corrected to them), in the DFT code (62 atoms): 56 s on one H100.", "rev-vdW-DF2 points that relax a cluster, with the search for lower states (first steps chosen on PET-MAD-S v1.6.0, corrected to them), in the DFT code (62 atoms): 96 s on one H100.", "r²SCAN+rVV10 points that relax a cluster, with the search for lower states, in the DFT code, 3 runs (61 to 62 atoms): 40 to 89 s each on one H100.", "r²SCAN+rVV10 relaxation of a clean slab (60 atoms): 111 s on 16 vCPUs (AMD EPYC).", "test of whether clusters break a slab's bonds, on the learned potential PET-MAD-S v1.6.0 (64 atoms): 257 s on 4 vCPUs (AMD EPYC).", "test of whether clusters break a slab's bonds, on the learned potential PET-OMat-S v1.0.0 (64 atoms): 219 s on 4 vCPUs (AMD EPYC).", "drawing of a cluster's random starts, 14 runs (61 to 66 atoms): 2 to 5 s each on 4 vCPUs (AMD EPYC).", "PBEsol relaxation of a clean slab, 2 runs (60 atoms): 14 to 120 s each on 16 vCPUs (AMD EPYC).", "rev-vdW-DF2 relaxation of a clean slab, 2 runs (60 atoms): 21 to 249 s each on 16 vCPUs (AMD EPYC, Intel Xeon).", "r²SCAN+rVV10 single point of a clean slab, with the search for lower states, in the DFT code (60 atoms): 302 s on 16 vCPUs (Intel Xeon Platinum 8488C).", "r²SCAN+rVV10 states of a free atom in the DFT code (1 atoms): 74 s on 8 vCPUs (AMD EPYC).", "r²SCAN+rVV10 relaxation of a bulk metal in the DFT code (1 atoms): 10 s on 8 vCPUs (AMD EPYC).", "r²SCAN+rVV10 single point of a clean slab, for its band edges, in the DFT code (60 atoms): 9 s on one H200.", "PBEsol single point of a clean slab, with the search for lower states, in the DFT code (60 atoms): 54 s on 16 vCPUs (AMD EPYC).", "PBEsol states of a free atom in the DFT code (1 atoms): 20 s on 8 vCPUs (AMD EPYC).", "PBEsol relaxation of a bulk metal in the DFT code (1 atoms): 8 s on 8 vCPUs (AMD EPYC).", "rev-vdW-DF2 single point of a clean slab, with the search for lower states, in the DFT code (60 atoms): 70 s on 16 vCPUs (AMD EPYC).", "rev-vdW-DF2 states of a free atom in the DFT code (1 atoms): 234 s on 8 vCPUs (AMD EPYC).", "rev-vdW-DF2 relaxation of a bulk metal in the DFT code (1 atoms): 9 s on 8 vCPUs (AMD EPYC).", "HSE06+D3(BJ) single point of a clean slab, with the search for lower states, in the DFT code (60 atoms): 43 s on one H200.", "HSE06+D3(BJ) states of a free atom in the DFT code (1 atoms): 105 s on 8 vCPUs (AMD EPYC 9755).", "HSE06+D3(BJ) single point of a clean slab, for its band edges, in the DFT code (60 atoms): 15 s on one H200."]}